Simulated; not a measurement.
{"series": "Adsorption of SiH2(NEt2)2 on β-Si₃N₄(0001)", "what_changes": "how the surface is ended", "about": "These values are gathered from the members' own records, and the series may have further members that aren't given here. A pair of members is compared in the methods that have both. The methods disagree on it if two put it in opposite orders, each by more than any stated margin, and it's otherwise too close to tell if one is within that margin. Signs are counted likewise. A percentage is null where the mean size is within the margin. Agreement between methods doesn't show that they're right.", "quantities": [{"quantity": "adsorption energy, in eV", "methods_and_checks": ["Plane-wave PAW DFT, with one adsorbate in a periodic slab's cell. A learned potential proposed the poses, r²SCAN+rVV10 relaxed the best, and the other functionals took its lowest structure, which they relaxed again on metals and left as it was elsewhere, so another form may be lower in them. Each value is for the lowest structure found in which the adsorbate stays whole, counted from the clean slab and the free adsorbate, and is negative for binding. A member that reacted in every start, or in effect in its lowest structure, is missing. Reactions weren't searched for and no barrier was calculated, so a member with no remark on a lower product may be only metastable too. Members can also differ in their cell, as each one's coverage shows, and unlike surfaces in their slab's thickness and in how fully they're ended."], "members": [{"member": "bare β-Si₃N₄(0001)", "note": "0.7 per nm²; Si bonded to the surface's N at 1.76 Å, with 1 Si–N bond much stretched; counted from a metastable form of the clean slab; the search also met a lower product of a reaction, at -5.37 eV in r²SCAN+rVV10; its class is unchecked against measurements; its own record has a doubt", "r²SCAN+rVV10": -4.69, "rev-vdW-DF2": -4.23, "RPBE-D3": -3.96, "HSE06-D3": -5.03, "ωB97M-V": -4.95}, {"member": "β-Si₃N₄(0001) with 6.0 F and 6.0 NH per nm²", "note": "0.7 per nm²; no bond to the surface; its class is unchecked against measurements", "r²SCAN+rVV10": -0.75, "rev-vdW-DF2": -0.62, "RPBE-D3": -0.67, "HSE06-D3": -0.81, "ωB97M-V": -0.83}, {"member": "β-Si₃N₄(0001) with 6.0 NH₂ and 6.0 NH per nm²", "note": "0.7 per nm²; hydrogen-bonded; its class is unchecked against measurements", "r²SCAN+rVV10": -0.74, "rev-vdW-DF2": -0.62, "RPBE-D3": -0.75, "HSE06-D3": -0.78, "ωB97M-V": -0.8}, {"member": "β-Si₃N₄(0001) with 6.0 OH and 6.0 NH per nm²", "note": "0.7 per nm²; hydrogen-bonded; counted from a metastable form of the clean slab; its class is unchecked against measurements", "r²SCAN+rVV10": -0.89, "rev-vdW-DF2": -0.81, "RPBE-D3": -0.82, "HSE06-D3": -0.92, "ωB97M-V": -0.91}], "agreement": {"margin": 0.05, "all methods": {"on_each_member's_sign": {"agree": 4, "disagree": 0}, "on_each_pair's_order": {"agree": 5, "disagree": 0, "too_close_to_tell": 1}}, "rev-vdW-DF2 against r²SCAN+rVV10": {"on_each_member's_sign": {"agree": 4, "disagree": 0}, "on_each_pair's_order": {"agree": 5, "disagree": 0, "too_close_to_tell": 1}, "mean_difference": 0.197, "mean_absolute_difference_as_percent_of_the_mean_size": 11.2, "mean_absolute_difference_in_changes_between_members_as_percent_of_their_mean_size": 9.6}, "RPBE-D3 against r²SCAN+rVV10": {"on_each_member's_sign": {"agree": 4, "disagree": 0}, "on_each_pair's_order": {"agree": 5, "disagree": 0, "too_close_to_tell": 1}, "mean_difference": 0.218, "mean_absolute_difference_as_percent_of_the_mean_size": 12.6, "mean_absolute_difference_in_changes_between_members_as_percent_of_their_mean_size": 18.6}, "HSE06-D3 against r²SCAN+rVV10": {"on_each_member's_sign": {"agree": 4, "disagree": 0}, "on_each_pair's_order": {"agree": 5, "disagree": 0, "too_close_to_tell": 1}, "mean_difference": -0.117, "mean_absolute_difference_as_percent_of_the_mean_size": 6.6, "mean_absolute_difference_in_changes_between_members_as_percent_of_their_mean_size": 7.9}, "ωB97M-V against r²SCAN+rVV10": {"on_each_member's_sign": {"agree": 4, "disagree": 0}, "on_each_pair's_order": {"agree": 5, "disagree": 0, "too_close_to_tell": 1}, "mean_difference": -0.105, "mean_absolute_difference_as_percent_of_the_mean_size": 5.9, "mean_absolute_difference_in_changes_between_members_as_percent_of_their_mean_size": 6.2}}}]}